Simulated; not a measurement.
{"series": "Pairs of Zn on a site of Cu with a defect on a site of Cu in cuprite Cu2O, at the charge 0", "what_changes": "the partner", "about": "These values are gathered from the members' own records, and the series may have further members that aren't given here. A pair of members is compared in the methods that have both. The methods disagree on it if two put it in opposite orders, each by more than any stated margin, and it's otherwise too close to tell if one is within that margin. Signs are counted likewise. A percentage is null where the mean size is within the margin. Agreement between methods doesn't show that they're right.", "quantities": [{"quantity": "the relaxation volume, in Å³", "methods_and_checks": ["Plane-wave PAW DFT, from supercells' stresses, with each method on its own lattice. Against measurements, and as a share of their mean size, HSE06 missed the volumes of 12 dopants in Si, Ge, GaAs and diamond by 20% on average, the pressure shifts of 16 levels in Si, Ge, GaAs and InP by 19%, and the traceless dipoles of 6 defects in Si and diamond by 26%, with every clear sign right. Most of those levels' shifts are largely the band's own. No other host was checked, and so no oxide or nitride."], "members": [{"member": "Na on a site of Cu", "HSE06": 9.3, "HSEsol": 6.5}, {"member": "Zn on a site of Cu", "HSE06": 6.0, "DD-r²SCAN": 3.8, "r²SCAN": 2.7, "HSEsol": 4.4}, {"member": "a vacancy of Cu", "HSE06": -17.9, "DD-r²SCAN": -18.9, "r²SCAN": -19.8}], "agreement": {"margin": 0.7, "all methods": {"on_each_member's_sign": {"agree": 3, "disagree": 0}, "on_each_pair's_order": {"agree": 2, "disagree": 0}}, "HSEsol against HSE06": {"on_each_member's_sign": {"agree": 2, "disagree": 0}, "on_each_pair's_order": {"agree": 1, "disagree": 0}, "mean_difference": -2.2, "mean_absolute_difference_as_percent_of_the_mean_size": 28.8, "mean_absolute_difference_in_changes_between_members_as_percent_of_their_mean_size": 36.4}, "DD-r²SCAN against HSE06": {"on_each_member's_sign": {"agree": 2, "disagree": 0}, "on_each_pair's_order": {"agree": 1, "disagree": 0}, "mean_difference": -1.6, "mean_absolute_difference_as_percent_of_the_mean_size": 13.4, "mean_absolute_difference_in_changes_between_members_as_percent_of_their_mean_size": 5.0}, "r²SCAN against HSE06": {"on_each_member's_sign": {"agree": 2, "disagree": 0}, "on_each_pair's_order": {"agree": 1, "disagree": 0}, "mean_difference": -2.6, "mean_absolute_difference_as_percent_of_the_mean_size": 21.8, "mean_absolute_difference_in_changes_between_members_as_percent_of_their_mean_size": 5.9}}}]}